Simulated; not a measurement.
{"formula": "FrTiSe2", "space_group": "C2/c", "property": "orbital make-up of the electronic states", "method": {"name": "r²SCAN+rVV10, with Löwdin's projections of the states", "program": "our DFT code", "known_error": "In our tests on 61 crystals, our DFT code and VASP agreed within 0.05 eV on a centre and 1 point on a share nine times in ten, but another choice of orbitals often changes a share by 10 to 60% of itself, and typically moves a centre by 0.1 eV, or by 0.3 for an early metal's d and 0.7 for a metal's p."}, "notes": ["Our DFT code projects the states on free atoms' orbitals, made orthogonal by Löwdin's method, and our own script averages over energy, so counts and shares are approximate.", "A shell's centre is the mean energy of the middle 80% of its filled states, over all its element's atoms, and its marks are the means around their 10% and 90% points. Its count includes its share of the bonds, so a formally empty shell has one too.", "Energies are from the valence-band top, and states are counted down to −17 eV. A shell may have gaps between its marks, so its centre is a mean and needn't be a level. Weight in a distant band can pull a mark far out, and the centre too.", "The shares of the highest filled and the lowest empty state are means over any states that are degenerate with them. Those within 0.3 eV can differ, since a flatter band nearby can outweigh that state.", "The rest of the states lies in shells that aren't named, such as most elements' outer s, or in no orbital, as between the atoms. Most metals' empty p shells aren't projected on, so their neighbours' counts and shares take in part of that weight.", "These states are calculated without spin–orbit coupling, which would split Se 4p.", "The remaining notes are on the crystal's structure and ground state.", "Nearly all the compounds of Fr from which the hull is built are copies of like elements' compounds, so a missing competing phase is likelier than usual.", "Without a U, the gap in r²SCAN+rVV10 of a compound with moments on an open d shell can be several times too narrow.", "r²SCAN+rVV10 can choose the wrong magnetic order, or give one to a crystal that really has none."], "caution": "The crystal's structure or ground state is in some doubt; see the notes after the results.", "structure": {"cell": {"a": 7.786, "b": 12.942, "c": 6.129, "beta": 112.69}, "sites": [["Fr", "4e", 0, 0.1489, 0.25], ["Ti", "4e", 0, 0.5028, 0.25], ["Se", "8f", 0.1916, 0.3965, 0.0994]], "relaxed_in": "r²SCAN+rVV10", "starting_structure": "a guess, made by putting other elements into another crystal's structure, with its cell estimated from like compounds, by learned potentials and a fit to DFT's volumes"}, "values": {"filled_shells": {"Ti 3d": {"electrons_per_atom": 2.7, "centre_eV": -2.03, "lower_mark_eV": null, "upper_mark_eV": -0.1}, "Se 4p": {"electrons_per_atom": 4.8, "centre_eV": -2.73, "lower_mark_eV": -3.7, "upper_mark_eV": -2.0}}, "shares_within_0.3_eV_of_the_valence_band_top_percent": {"Ti 3d": 88, "Se 4p": 5, "the rest": 7}, "shares_within_0.3_eV_of_the_conduction_band_bottom_percent": {"Ti 3d": 89, "Se 4p": 5, "the rest": 6}, "shares_of_the_highest_filled_state_percent": {"Ti 3d": 92, "Se 4p": 3, "the rest": 5}, "shares_of_the_lowest_empty_state_percent": {"Ti 3d": 96, "the rest": 4}}, "ground_state": {"method": "r²SCAN+rVV10", "program": "our DFT code", "energy_above_hull_meV_per_atom": 0, "magnetic_order": "antiferromagnetic", "kind_of_order_is_decided_in_this_method": false}, "notes_on_the_results": {"notes": ["Part of Ti 3d lies far down, among the s bands, which pull its lower mark down to −5.4 eV, so that isn't given as a value.", "The remaining notes are on the crystal's structure and ground state.", "The magnetic order is undecided, since the lowest states are too close to rank with confidence."]}, "run_times": {"this_property": ["Our DFT code, r²SCAN+rVV10 single point with density of states (16 atoms, 60 k-points, 400-point k-mesh for the density of states, spin-polarised): 11 min on 16 vCPUs (Intel Xeon)."]}}